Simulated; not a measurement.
{"material": "Fm-3m ThP(100) on Pnnm OsAs₂(010)", "family": "metals on semiconductors and insulators", "design": {"substrate": "OsAs2", "film": "ThP", "fit": 1}, "method": "One abrupt interface between two stoichiometric slabs in vacuum, at 0 K, with the film strained to the substrate. Indices are on the axes of each space group's standard setting. Each crystal was relaxed beforehand in r²SCAN+rVV10 in VASP. The learned potential PET-MAD ranked its faces and endings, and with D3 chose the arrangement, and but for magnetic metals and some other magnets set the film's thinning and inner displacements and each slab's far face, which DFT holds as they are. r²SCAN+rVV10 in our DFT code (PAW, 480 eV, dipole correction) relaxed up to 6 Å on each side of the interface, and the same atoms of each slab alone, for up to three pairs of endings. The values are those of the pair with the highest work of separation less the cost of its two cuts, which is the potential's less what the bare slabs gain in DFT. Band edges are those of the unstrained bulk crystals in HSE06, plus any spin–orbit shift from r²SCAN in VASP, lined up by the atoms' potentials in each slab's middle, and followed to the interface along any field there.", "check_against_measurements": {"summary": "The barriers were compared with published measurements on 249 pairs, whatever face was measured and with a pair's two barriers related by its measured gap, and were 0.45 eV off for electrons and 0.53 for holes (root mean square), with the largest misses on wide gaps. Their differences between two substrates under one metal beat predicting none, though for electrons only narrowly without the gaps of over 5 eV, but those between two metals on one substrate didn't: they were 0.44 eV off against 0.38, though 70% of those measured at 0.2 eV or more had the right sign. The works were compared with those of 62 pairs, mostly from liquid drops on ceramics or glass and then raised by 28% (the median by which the solid metals' calculated surface energies exceed their liquids' measured surface tensions), and were 0.76 J/m² too high on average, most of all on nitrides, SiC and diamond, and their differences were worse than predicting none (1.04 against 0.54 J/m²). The dipole is unchecked. Where two metals' barriers were calculated to differ by 0.65 eV or more, the measured difference was typically a third of that, so a ranking of metals is the calculation's, and may not hold in real contacts. The 25 electron barriers that were calculated at 0.6 eV or less, with 1.5 eV or more for holes, were 0.5 eV too low on average. About a fifth of the library was added after this comparison: most of its magnets, ordered alloys and semimetals, every crystal of over 24 atoms, and those with Pr, Nd or a noble gas. Eleven electron barriers with those metals, seven of them Cr's, were then 0.77 eV off, or 0.43 without Cr on BN, which was 2.2 eV too low. Three more were stopped unfinished.", "properties": {"electron barrier": {"bar": "missed, with an error in a change of substrate of 0.63 eV, against a bar of 0.40 and 1.31 for predicting no change", "least_change_taken_as_resolved": "0.65 eV"}, "hole barrier": {"bar": "missed, with an error in a change of substrate of 0.80 eV, against a bar of 0.40 and 1.71 for predicting no change", "least_change_taken_as_resolved": "0.8 eV"}}, "failed": {"a barrier's change between two metals on one substrate": "an error of 0.44 eV, against a bar of 0.40 and 0.38 for predicting no change", "work of separation": "an error in a change of 1.04 J/m², against a bar of 0.45 and 0.54 for predicting no change"}}, "known_limit": "Against measurements of liquid metals on crystals with a gap, this method's works of separation did worse than predicting no change. They are those of ideal, clean faces, and can be many times the measured ones, above all on diamond, SiC and nitrides.", "warnings": ["Nothing tests how far the two crystals would react in time, or whether this interface could be grown. Other faces, endings or oxygen contents can give very different values."], "substrate": {"formula": "OsAs2", "space_group": "Pnnm", "lattice_lengths_A": [5.411, 6.197, 3.027], "face": "(010)", "cells_in_the_ending": 1, "outer_planes_before_relaxing": "As, Os at 0.8 Å, As at 1.7 Å", "on_the_relaxed_bare_face": "each element's outermost atom lies at a depth of 0.0 Å for As and 1.0 Å for Os", "hse06_gap_eV": 1.25, "r2scan_rvv10_gap_without_spin_orbit_coupling_eV": 0.81, "spin_orbit_coupling_included": true, "bare_ionisation_energy_eV": 5.85, "bare_electron_affinity_eV": 4.6}, "film": {"formula": "ThP", "space_group": "Fm-3m", "lattice_lengths_A": [5.854, 5.854, 5.854], "face": "(100)", "cells_in_the_ending": 1, "outer_planes_before_relaxing": "ThP, ThP at 2.9 Å", "on_the_relaxed_bare_face": "each element's outermost atom lies at a depth of 0.0 Å for P and 0.2 Å for Th", "note": "The lattice lengths are the unstrained crystal's, and the bare levels the strained film's.", "bare_work_function_eV": 2.86}, "fit": "6 cells of ThP(100) on 6 of OsAs₂(010), with [03-1] along [001], in 98.3 Å² and 192 atoms; the film is strained by +0.6% and −4.9% in the plane and +0.7% along its normal", "values": {"electron_barrier_eV": 0.27, "hole_barrier_eV": 0.99, "work_of_separation_J_per_m2": 1.34, "shortest_distance_across_A": 2.88, "interface_dipole_eV": -2.01}, "standard_errors": {}, "definitions": {"electron_barrier_eV": "The substrate's conduction edge less the Fermi level.", "hole_barrier_eV": "The Fermi level less the substrate's valence edge.", "work_of_separation_J_per_m2": "The energy to part the interface into two relaxed slabs, with the film still strained.", "shortest_distance_across_A": "The shortest distance between an atom of the substrate and one of the film.", "interface_dipole_eV": "How far joining raises the film's levels against the substrate's, from where a common vacuum level puts them."}, "search": ["the learned potential PET-MAD, with D3's dispersion, relaxed 32 placings, and has a work of separation of 1.57 J/m² for this one", "OsAs₂ ends, before relaxing and in one cell of its face, in As, Os at 0.8 Å, As at 1.7 Å", "ThP ends, before relaxing and in one cell of its face, in ThP, ThP at 2.9 Å"], "other_endings": [], "bonding": "shortest distance across 2.88 Å (Th–As, the film's atom first); contacts within 1.17 times their covalent radii and 0.7 Å of both atoms' shortest: Th–As 10.2 per nm² at 2.88–3.77 Å, Th–Os 3.1 per nm² at 3.19–3.44 Å", "structure": {"cell_A": [[-9.082, 0.0, 0.0], [-3.027, -10.822, 0.0], [0.0, 0.0, 48.0]], "symbols": "As Os As As Os As As Os As As Os As As Os As As Os As As Os As As Os As As Os As As Os As As Os As As Os As As Os As As Os As As Os As As Os As As Os As As Os As As Os As As Os As As Os As As Os As As Os As As Os As As Os As As Os As As Os As As Os As As Os As As Os As As Os As As Os As As Os As As Os As As Os As As Os As As Os As As Os As As Os As As Os As As Os As As Os As As Os As As Os As As Os As As Os As As Os As As Os As Th P Th P Th P Th P Th P Th P Th P Th P Th P Th P Th P Th P Th P Th P Th P Th P Th P Th P Th P Th P Th P Th P Th P Th P", "substrate_atoms": 144, "positions_from_the_learned_potential_A": [[-9.08, -0.94, 6.68], [-7.57, -2.62, 7.69], [-9.08, -4.45, 8.38], [-7.57, -1.79, 9.86], [-9.08, -5.4, 10.67], [-7.57, -3.66, 11.51], [-9.08, -0.92, 12.93], [-7.57, -2.71, 13.76], [-9.08, -4.49, 14.59], [-7.57, -1.78, 16.03], [-9.08, -5.41, 16.86], [-7.57, -3.63, 17.69], [-9.08, -0.92, 19.13], [-7.57, -2.71, 19.96], [-9.08, -4.49, 20.79], [-7.57, -1.78, 22.23], [-9.08, -5.41, 23.05], [-7.57, -3.63, 23.88], [-9.08, -0.95, 25.31], [-7.56, -2.7, 26.17], [-9.09, -4.47, 26.95], [-7.57, -1.71, 28.43], [-9.11, -5.32, 29.23], [-7.57, -3.6, 29.99], [-6.06, -0.94, 6.68], [-4.54, -2.62, 7.69], [-6.05, -4.45, 8.38], [-4.54, -1.79, 9.86], [-6.05, -5.4, 10.67], [-4.54, -3.66, 11.51], [-6.05, -0.92, 12.93], [-4.54, -2.71, 13.76], [-6.05, -4.49, 14.59], [-4.54, -1.78, 16.03], [-6.05, -5.41, 16.86], [-4.54, -3.63, 17.69], [-6.05, -0.92, 19.13], [-4.54, -2.71, 19.96], [-6.05, -4.49, 20.79], [-4.54, -1.78, 22.23], [-6.05, -5.41, 23.05], [-4.54, -3.63, 23.88], [-6.06, -0.93, 25.33], [-4.55, -2.69, 26.15], [-6.03, -4.48, 27.03], [-4.55, -1.71, 28.38], [-6.01, -5.38, 29.35], [-4.41, -3.55, 29.96], [-9.08, -6.35, 6.68], [-7.57, -8.03, 7.69], [-9.08, -9.86, 8.38], [-7.57, -7.2, 9.86], [-9.08, -10.82, 10.67], [-7.57, -9.07, 11.51], [-9.08, -6.33, 12.93], [-7.57, -8.12, 13.76], [-9.08, -9.9, 14.59], [-7.57, -7.19, 16.03], [-6.05, 0.0, 16.86], [-7.57, -9.04, 17.69], [-9.08, -6.33, 19.13], [-7.57, -8.12, 19.96], [-9.08, -9.9, 20.79], [-7.57, -7.19, 22.23], [-6.05, 0.0, 23.05], [-7.57, -9.04, 23.88], [-9.09, -6.35, 25.3], [-7.57, -8.09, 26.14], [-9.08, -9.9, 27.02], [-7.57, -7.03, 28.33], [-9.05, -10.76, 29.35], [-7.56, -8.91, 29.8], [-3.03, -0.94, 6.68], [-1.52, -2.62, 7.69], [-3.03, -4.45, 8.38], [-1.51, -1.79, 9.86], [-3.03, -5.4, 10.67], [-1.51, -3.66, 11.51], [-3.03, -0.92, 12.93], [-1.51, -2.71, 13.76], [-3.03, -4.49, 14.59], [-1.51, -1.78, 16.03], [-3.03, -5.41, 16.86], [-1.51, -3.63, 17.69], [-3.03, -0.92, 19.13], [-1.51, -2.71, 19.96], [-3.03, -4.49, 20.79], [-1.51, -1.78, 22.23], [-3.03, -5.41, 23.05], [-1.51, -3.63, 23.88], [-3.04, -0.94, 25.3], [-1.53, -2.69, 26.14], [-3.04, -4.5, 26.95], [-1.53, -1.7, 28.34], [-3.02, -5.42, 29.2], [-1.58, -3.56, 29.94], [-6.06, -6.35, 6.68], [-4.54, -8.03, 7.69], [-6.05, -9.86, 8.38], [-4.54, -7.2, 9.86], [-6.05, -10.82, 10.67], [-4.54, -9.07, 11.51], [-6.05, -6.33, 12.93], [-4.54, -8.12, 13.76], [-6.05, -9.9, 14.59], [-4.54, -7.19, 16.03], [-3.03, 0.0, 16.86], [-4.54, -9.04, 17.69], [-6.05, -6.33, 19.13], [-4.54, -8.12, 19.96], [-6.05, -9.9, 20.79], [-4.54, -7.19, 22.23], [-3.03, 0.0, 23.05], [-4.54, -9.04, 23.88], [-6.05, -6.33, 25.33], [-4.55, -8.11, 26.15], [-6.06, -9.9, 26.95], [-4.54, -7.15, 28.39], [-6.07, -10.76, 29.22], [-4.57, -9.03, 30.04], [-3.03, -6.35, 6.68], [-10.6, -8.03, 7.69], [-3.03, -9.86, 8.38], [-10.59, -7.2, 9.86], [-3.03, -10.82, 10.67], [-10.59, -9.07, 11.51], [-3.03, -6.33, 12.93], [-10.6, -8.12, 13.76], [-3.03, -9.9, 14.59], [-10.6, -7.19, 16.03], [0.0, 0.0, 16.86], [-10.6, -9.04, 17.69], [-3.03, -6.33, 19.13], [-10.6, -8.12, 19.96], [-3.03, -9.9, 20.79], [-10.6, -7.19, 22.23], [0.0, 0.0, 23.05], [-10.6, -9.04, 23.88], [-3.03, -6.36, 25.3], [-10.59, -8.12, 26.15], [-3.03, -9.91, 26.97], [-10.57, -7.1, 28.36], [-3.07, -10.82, 29.23], [-10.68, -8.99, 29.89], [-6.64, -6.07, 41.11], [-5.88, -3.36, 41.32], [-5.88, -3.36, 38.3], [-6.64, -6.06, 38.31], [-6.62, -6.07, 35.34], [-5.9, -3.35, 35.34], [-5.92, -3.39, 32.43], [-6.53, -6.13, 31.98], [-10.17, -7.87, 41.11], [-9.41, -5.16, 41.32], [-9.41, -5.16, 38.3], [-10.17, -7.87, 38.31], [-10.18, -7.86, 35.41], [-9.39, -5.17, 35.3], [-9.41, -5.17, 32.23], [-10.07, -7.85, 32.58], [-4.62, -9.67, 41.11], [-3.86, -6.97, 41.32], [-3.86, -6.96, 38.3], [-4.62, -9.67, 38.31], [-4.6, -9.68, 35.47], [-3.86, -6.96, 35.25], [-3.78, -6.96, 32.06], [-4.59, -9.72, 32.68], [-5.12, -0.66, 41.11], [-7.39, -8.77, 41.32], [-7.39, -8.77, 38.3], [-5.12, -0.65, 38.31], [-5.13, -0.65, 35.35], [-7.39, -8.77, 35.43], [-7.31, -8.83, 32.6], [-5.23, -0.65, 31.99], [-8.65, -2.46, 41.11], [-10.92, -10.58, 41.32], [-10.92, -10.57, 38.3], [-8.66, -2.46, 38.31], [-8.69, -2.45, 35.41], [-10.92, -10.58, 35.32], [-10.97, -10.58, 32.28], [-8.73, -2.41, 32.58], [-3.1, -4.26, 41.11], [-2.35, -1.56, 41.32], [-2.35, -1.55, 38.3], [-3.11, -4.26, 38.31], [-3.09, -4.26, 35.43], [-2.38, -1.54, 35.26], [-2.36, -1.56, 32.02], [-3.11, -4.29, 32.65]], "relaxed_positions_A": [[-9.08, -0.94, 6.68], [-7.57, -2.62, 7.69], [-9.08, -4.45, 8.38], [-7.57, -1.79, 9.86], [-9.08, -5.4, 10.67], [-7.57, -3.66, 11.51], [-9.08, -0.92, 12.93], [-7.57, -2.71, 13.76], [-9.08, -4.49, 14.59], [-7.57, -1.78, 16.03], [-9.08, -5.41, 16.86], [-7.57, -3.63, 17.69], [-9.08, -0.92, 19.13], [-7.57, -2.71, 19.96], [-9.08, -4.49, 20.79], [-7.57, -1.78, 22.23], [-9.08, -5.41, 23.05], [-7.57, -3.63, 23.88], [-9.09, -0.94, 25.32], [-7.58, -2.72, 26.17], [-9.1, -4.48, 26.97], [-7.62, -1.77, 28.45], [-9.13, -5.38, 29.21], [-7.52, -3.68, 30.06], [-6.06, -0.94, 6.68], [-4.54, -2.62, 7.69], [-6.05, -4.45, 8.38], [-4.54, -1.79, 9.86], [-6.05, -5.4, 10.67], [-4.54, -3.66, 11.51], [-6.05, -0.92, 12.93], [-4.54, -2.71, 13.76], [-6.05, -4.49, 14.59], [-4.54, -1.78, 16.03], [-6.05, -5.41, 16.86], [-4.54, -3.63, 17.69], [-6.05, -0.92, 19.13], [-4.54, -2.71, 19.96], [-6.05, -4.49, 20.79], [-4.54, -1.78, 22.23], [-6.05, -5.41, 23.05], [-4.54, -3.63, 23.88], [-6.07, -0.95, 25.32], [-4.55, -2.69, 26.15], [-6.05, -4.5, 26.98], [-4.56, -1.72, 28.4], [-6.04, -5.39, 29.17], [-4.48, -3.61, 30.0], [-9.08, -6.35, 6.68], [-7.57, -8.03, 7.69], [-9.08, -9.86, 8.38], [-7.57, -7.2, 9.86], [-9.08, -10.82, 10.67], [-7.57, -9.07, 11.51], [-9.08, -6.33, 12.93], [-7.57, -8.12, 13.76], [-9.08, -9.9, 14.59], [-7.57, -7.19, 16.03], [-6.05, 0.0, 16.86], [-7.57, -9.04, 17.69], [-9.08, -6.33, 19.13], [-7.57, -8.12, 19.96], [-9.08, -9.9, 20.79], [-7.57, -7.19, 22.23], [-6.05, 0.0, 23.05], [-7.57, -9.04, 23.88], [-9.11, -6.36, 25.31], [-7.58, -8.1, 26.14], [-9.11, -9.91, 26.97], [-7.6, -7.12, 28.36], [-9.14, -10.77, 29.18], [-7.66, -8.99, 29.93], [-3.03, -0.94, 6.68], [-1.52, -2.62, 7.69], [-3.03, -4.45, 8.38], [-1.51, -1.79, 9.86], [-3.03, -5.4, 10.67], [-1.51, -3.66, 11.51], [-3.03, -0.92, 12.93], [-1.51, -2.71, 13.76], [-3.03, -4.49, 14.59], [-1.51, -1.78, 16.03], [-3.03, -5.41, 16.86], [-1.51, -3.63, 17.69], [-3.03, -0.92, 19.13], [-1.51, -2.71, 19.96], [-3.03, -4.49, 20.79], [-1.51, -1.78, 22.23], [-3.03, -5.41, 23.05], [-1.51, -3.63, 23.88], [-3.04, -0.92, 25.32], [-1.54, -2.7, 26.15], [-3.05, -4.5, 26.96], [-1.57, -1.74, 28.41], [-3.02, -5.41, 29.21], [-1.56, -3.62, 30.01], [-6.06, -6.35, 6.68], [-4.54, -8.03, 7.69], [-6.05, -9.86, 8.38], [-4.54, -7.2, 9.86], [-6.05, -10.82, 10.67], [-4.54, -9.07, 11.51], [-6.05, -6.33, 12.93], [-4.54, -8.12, 13.76], [-6.05, -9.9, 14.59], [-4.54, -7.19, 16.03], [-3.03, 0.0, 16.86], [-4.54, -9.04, 17.69], [-6.05, -6.33, 19.13], [-4.54, -8.12, 19.96], [-6.05, -9.9, 20.79], [-4.54, -7.19, 22.23], [-3.03, 0.0, 23.05], [-4.54, -9.04, 23.88], [-6.06, -6.36, 25.31], [-4.55, -8.12, 26.14], [-6.07, -9.9, 26.99], [-4.54, -7.2, 28.4], [-6.09, -10.76, 29.26], [-4.61, -9.01, 30.1], [-3.03, -6.35, 6.68], [-10.6, -8.03, 7.69], [-3.03, -9.86, 8.38], [-10.59, -7.2, 9.86], [-3.03, -10.82, 10.67], [-10.59, -9.07, 11.51], [-3.03, -6.33, 12.93], [-10.6, -8.12, 13.76], [-3.03, -9.9, 14.59], [-10.6, -7.19, 16.03], [0.0, 0.0, 16.86], [-10.6, -9.04, 17.69], [-3.03, -6.33, 19.13], [-10.6, -8.12, 19.96], [-3.03, -9.9, 20.79], [-10.6, -7.19, 22.23], [0.0, 0.0, 23.05], [-10.6, -9.04, 23.88], [-3.04, -6.35, 25.31], [-10.61, -8.13, 26.15], [-3.06, -9.92, 26.99], [-10.62, -7.17, 28.41], [-3.07, -10.84, 29.24], [-10.73, -9.03, 30.01], [-6.47, -6.0, 41.43], [-5.71, -3.3, 41.64], [-5.71, -3.29, 38.62], [-6.47, -6.0, 38.63], [-6.44, -6.01, 35.66], [-5.72, -3.3, 35.61], [-5.77, -3.31, 32.64], [-6.39, -6.06, 32.65], [-10.0, -7.81, 41.43], [-9.24, -5.1, 41.64], [-9.24, -5.1, 38.62], [-10.0, -7.8, 38.63], [-9.99, -7.79, 35.7], [-9.22, -5.1, 35.56], [-9.24, -5.02, 32.38], [-9.87, -7.72, 32.88], [-4.45, -9.61, 41.43], [-3.69, -6.9, 41.64], [-3.69, -6.9, 38.62], [-4.45, -9.61, 38.63], [-4.42, -9.62, 35.74], [-3.68, -6.91, 35.53], [-3.59, -6.92, 32.24], [-4.34, -9.67, 32.96], [-4.95, -0.59, 41.43], [-7.22, -8.71, 41.64], [-7.22, -8.71, 38.62], [-4.95, -0.59, 38.63], [-4.93, -0.6, 35.67], [-7.21, -8.71, 35.66], [-7.07, -8.78, 32.73], [-4.96, -0.63, 32.72], [-8.48, -2.4, 41.43], [-10.75, -10.51, 41.64], [-10.75, -10.51, 38.62], [-8.49, -2.39, 38.63], [-8.51, -2.38, 35.71], [-10.73, -10.51, 35.6], [-10.73, -10.47, 32.57], [-8.55, -2.3, 32.88], [-2.93, -4.2, 41.43], [-2.17, -1.49, 41.64], [-2.18, -1.49, 38.62], [-2.94, -4.2, 38.63], [-2.92, -4.2, 35.69], [-2.19, -1.49, 35.56], [-2.16, -1.47, 32.13], [-2.95, -4.2, 32.89]], "largest_force_eV_per_A": 0.035}, "run_times": ["structure search with the learned potential PET-MAD and D3 (192 atoms): 277 s on 16 vCPUs (Intel Xeon).", "r²SCAN+rVV10 potentials and edges of a bulk crystal in our DFT code (6 atoms): 11 s on 16 vCPUs (Intel Xeon).", "HSE06 band edges of a bulk crystal in our DFT code (6 atoms): 9 s on 16 vCPUs (AMD EPYC).", "r²SCAN+rVV10 relaxation of a slab in our DFT code, 3 runs (48 to 192 atoms): 61 to 1,294 s each on 16 vCPUs (AMD EPYC, Intel Xeon).", "r²SCAN+rVV10 single point of a slab in our DFT code (192 atoms): 435 s on 60 vCPUs (Intel Xeon).", "r²SCAN+rVV10 single point of a slab in our DFT code, 2 runs (48 to 144 atoms): 68 to 230 s each on 16 vCPUs (AMD EPYC)."]}